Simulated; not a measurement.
{"reaction": "MoCl4 + Al(CH3)3 → Mo(CH3)Cl3 + Al(CH3)2Cl", "what": "Exchange of ligands in the gas: Cl on Mo changes places with CH3 on the Al of Al(CH3)3.", "about": "One reaction of two uncharged molecules in the gas. The first is a precursor for atomic layer or chemical vapour deposition, a fragment of one or the product of its earlier exchanges, and the other a co-reactant, etchant, by-product or radical that it may meet. Such reactions run where doses overlap, and are only analogues of those on a surface. The reaction was listed by rule, so the same pair may react faster in another way, and its molecules may never have been made. Each is taken as a monomer, though some, such as BH3 and many of Al's, dimerise. Formulas show which atoms are joined, and no multiple bonds.", "method": {"program": "PySCF 2.15.1, in Gaussian basis sets with density fitting. Elements beyond Kr have scalar-relativistic core potentials, and lighter ones no relativity.", "search": "The learned potential OrbMol-v2 searched each molecule's shapes, conformers and spins. It sought the path from random guesses with the bonds half made, and by drawing the free molecules together, and followed each saddle down on both sides. Isomers of one complex are taken to interconvert freely.", "structures": "The lowest few forms of each molecule and the lowest path's saddles were relaxed in ωB97X-D3(BJ), in def2-TZVP with def2-SVP on C and H. So were that path's intermediates, and the reactants' complex and the deepest one where the potential binds them by over 34 kJ/mol, in one whole spin. That functional also gave the harmonic vibrations (by finite differences), the dipoles, the Mayer bond orders and the Hirshfeld charges, whose free atoms are spherical, spin-restricted Hartree–Fock ones. A structure that is marked as repeated is ωB97X-V's instead, as are its vibrations.", "energies": "Single points on those structures in def2-TZVPD, with no counterpoise correction. ωB97M-V is the main method, and each molecule has the spin that is lowest in it. Open shells are unrestricted, and so is a singlet saddle, pair's complex or molecule with a partly filled d shell, where ωB97X-D3(BJ) finds that lower. Those states were tested for stability only in that functional, from which the others start. The d⁰ molecules of Cr, Ru and Os were tested too, unless a doubt says otherwise, but are taken as open shells only where all four functionals prefer that by 8 kJ/mol or more, since exact exchange favours it. Other singlet molecules are restricted and untested. r²SCAN has no exact exchange, and usually puts barriers too low. Spin–orbit coupling is left out, but for the levels of free O, OH and halogen atoms, which are from separate first-order PBE0 runs in our DFT code.", "CCSD(T)": "On restricted Hartree–Fock orbitals with a frozen core, in def2-TZVPP, plus MP2's change on going to def2-QZVPP. It isn't extrapolated to a complete basis. Transition metals' outer s and p shells, and the d shells of Ga to Br and In to I, are correlated in these valence bases with no counterpoise correction, which overbinds their saddles and complexes (by up to 26 kJ/mol, or 39%, in a few tests in MP2).", "thermal_terms": "Ideal gases at 1 bar, of rigid rotors with unscaled harmonic vibrations, each in one conformer. The entropy of modes under about 100 cm⁻¹ is damped by Grimme's formula. All the methods share these terms.", "rates": "Transition-state theory from the free reactants over each saddle, with Eckart's tunnelling. That is in series with their meeting, as hard spheres 5 Å across, and with the products' parting, by detailed balance with such a meeting (or for a single product, with its falling apart at kT/h). They're forward rates, in the limit of high pressure, with any complex in a steady state. An error of 10 kJ/mol changes one eightfold at 300 °C. The shared entropies' error can be tenfold too, and isn't in the spread."}, "known_errors": ["Against measurements on small molecules, ωB97M-V missed three of our five marks. Its reaction enthalpies are off by 7 kJ/mol on average (8%) in 27 cases with no transition metal, which passed, and by 20 (24%) in 14 with one, which missed. Its 16 rates of abstraction are off threefold on average, which passed. Its 12 other rates are off twentyfold, and their changes between like cases by 106%, which missed. The worst are its only two of transition metals: Ti(NMe2)4 with NH3 is ten million times too slow, for no known reason, and Fe(CO)4 with H2, which changes spin, 20,000 times too fast. Its 20 activation energies are off by 7 kJ/mol (42%), which missed. In that order CCSD(T), which lacks that Ti case, is off by 6%, 16%, elevenfold, eightfold and 21%. Four more cases have no calculated rate. Nearly all the rates are of silanes and germanes, and none is of Mo, W, Ru, Rh or Ir, nor of an exchange between centres, a silylation, an addition to an oxo or a transfer of O.", "In 47 random cases with a rate, most of them small, a separate search from other random starts gave one over ten times higher in 1 (2%), by 300,000 times, and over ten times lower in 2.", "DFT refines only the potential's lowest saddle for a stage, unless that fails. "], "molecules": {"MoCl4": {"spin": "triplet", "other_spins_over_it_kJ_mol": {"singlet, as one determinant that mixes spins (⟨S²⟩ is 1.00 in ωB97M-V), so the pure spin's gap can be twice this": {"ωB97M-V": 33.9, "PW6B95-D3(BJ)": 32.3, "PBE0-D3(BJ)": 35.2, "r²SCAN-D4": 42.2}}, "reacting_bonds": ["Mo–Cl 2.22 Å, order 1.12"], "charges_e": ["Mo +0.61"], "dipole_D": 0.01, "symmetry_number": 12}, "Al(CH3)3": {"spin": "singlet", "reacting_bonds": ["Al–C 1.96 Å, order 1.05"], "dipole_D": 0.01, "symmetry_number": 6}, "Mo(CH3)Cl3": {"spin": "triplet", "other_spins_over_it_kJ_mol": {"singlet, as one determinant that mixes spins (⟨S²⟩ is 1.00 in ωB97M-V), so the pure spin's gap can be twice this": {"ωB97M-V": 37.3, "PW6B95-D3(BJ)": 35.1, "PBE0-D3(BJ)": 38.1, "r²SCAN-D4": 45.0}}, "reacting_bonds": ["Mo–C 2.06 Å, order 1.14"], "charges_e": ["Mo +0.62"], "dipole_D": 1.55, "symmetry_number": 3}, "Al(CH3)2Cl": {"spin": "singlet", "reacting_bonds": ["Al–Cl 2.11 Å, order 1.14"], "charges_e": ["Al +0.58"], "dipole_D": 2.18, "symmetry_number": 2}}, "reaction_enthalpy_at_298_K_kJ_mol": {"ωB97M-V": -65.9, "PW6B95-D3(BJ)": -59.3, "PBE0-D3(BJ)": -61.5, "r²SCAN-D4": -59.6, "CCSD(T)": -65.5, "range": "6.6 kJ/mol, 11% of their mean size", "signs": "agree"}, "of_which_zero_point_kJ_mol": 1.9, "reaction_entropy_at_298_K_J_mol_K": 15.1, "ωB97M-V_reaction_free_energy_at_1_bar_kJ_mol": {"100 °C": -71.9, "200 °C": -74.0, "300 °C": -76.3, "400 °C": -78.6}, "paths": [{"whole_spin": "triplet", "tries": 128, "path": "The lowest found. A lower one may exist.", "stages": [{"no_barrier": "On the potential the free reactants can fall together into an intermediate with both the old and the new bonds with no barrier. ωB97X-D3(BJ) single points at 19 places on that approach, from +2 to -86 kJ/mol over those molecules in their lowest spins, show none over 4 kJ/mol, though one between two of them wouldn't show, and that functional and basis tend to bind more than ωB97M-V does."}, {"no_saddle_in_DFT": "The potential has one between an intermediate with both the old and the new bonds and the products' complex. DFT converged one from it, but its descents didn't reach those minima.", "electronic_energy_of_the_potentials_saddle_over_the_free_reactants_kJ_mol": {"ωB97M-V": -87.8, "PW6B95-D3(BJ)": -95.5, "PBE0-D3(BJ)": -89.3, "r²SCAN-D4": -84.4, "range": "11.1 kJ/mol, 12% of their mean size", "signs": "agree"}}], "lowest_complexes_found": [{"what": "the products' complex", "enthalpy_over_the_free_reactants_at_298_K_kJ_mol": {"ωB97M-V": -152.1, "PW6B95-D3(BJ)": -146.2, "PBE0-D3(BJ)": -147.6, "r²SCAN-D4": -139.6, "range": "12.5 kJ/mol, 9% of their mean size", "signs": "agree"}, "entropy_at_298_K_J_mol_K": -167.4, "parting": ["Mo–Cl 2.54 Å, order 0.54", "Al–C 4.07 Å, order 0.00"], "forming": ["Mo–C 2.06 Å, order 1.18", "Al–Cl 2.24 Å, order 0.68"], "other_bonds_between_the_two": ["Cl–Al 2.34 Å, order 0.51"], "charge_on_the_first_reactants_atoms_e": -0.01, "spin_on_them": 1.96}]}], "rates": {"no_saddle": "The methods enter only by the reaction's free energy, so their agreement says nothing of the rate's error.", "°C": [100, 200, 300, 400], "log10_rate_constant_cm3_per_molecule_and_s": {"hard spheres": [-9.5, -9.5, -9.4, -9.4]}, "ωB97M-V_log10_chance_per_collision": [0.0, 0.0, 0.0, 0.0], "ωB97M-V_limited_at_300_°C_by": "the reactants' meeting, so this is only a ceiling, and the need to line up can make the real rate far lower"}, "notes_on_the_results": {"doubts": ["A stage of the triplet path has no saddle in DFT, and its rate takes that stage to be no bottleneck."]}, "run_times": ["search over shapes, conformers and spins, with the learned potential OrbMol-v2, 4 runs (5 to 13 atoms): 18 to 28 s each on 4 vCPUs (AMD EPYC).", "ωB97X-D3(BJ) relaxations and vibrations, and single points in four functionals, in PySCF, 2 runs (5 to 8 atoms): 1,090 to 1,360 s each on 16 vCPUs (AMD EPYC).", "ωB97X-D3(BJ) relaxations and vibrations, and single points in four functionals, in PySCF, 2 runs (10 to 13 atoms): 141 to 320 s each on 4 vCPUs (AMD EPYC).", "search for a reaction's path, with the learned potential OrbMol-v2, 2 runs (18 atoms): 373 to 374 s each on 16 vCPUs (AMD EPYC).", "ωB97X-D3(BJ) single points along a path, in PySCF (18 atoms): 1,322 s on 16 vCPUs (Intel Xeon).", "ωB97X-D3(BJ) saddle search and vibrations, and single points in four functionals, in PySCF (18 atoms): 14,695 s on 16 vCPUs (Intel Xeon).", "ωB97X-D3(BJ) relaxation of a complex, its vibrations, and single points in four functionals, in PySCF, 3 runs (18 atoms): 2,674 to 4,628 s each on 16 vCPUs (AMD EPYC, Intel Xeon).", "ωB97X-V relaxation of a complex, its vibrations, and single points in four functionals, in PySCF (18 atoms): 3,747 s on 32 vCPUs (AMD EPYC).", "CCSD(T) in a triple-zeta basis, and MP2 in that and a quadruple-zeta one, in PySCF, 2 runs (5 to 8 atoms): 1,144 to 2,639 s each on 16 vCPUs (AMD EPYC, Intel Xeon).", "CCSD(T) in a triple-zeta basis, and MP2 in that and a quadruple-zeta one, in PySCF, 2 runs (10 to 13 atoms): 167 to 398 s each on 8 vCPUs (AMD EPYC)."]}